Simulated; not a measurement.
{"material": "P4/nmm SnO(001) on Pnma Sr₂Ge(001)", "family": "junctions of semiconductors and insulators", "design": {"substrate": "Sr2Ge", "film": "SnO", "fit": 1}, "method": "One abrupt interface between two stoichiometric slabs in vacuum, at 0 K, with the film strained to the substrate. Indices are on the axes of each space group's standard setting. Each crystal was relaxed beforehand in r²SCAN+rVV10 in VASP. The learned potential PET-MAD ranked its faces and endings, and with D3 chose the arrangement, and but for magnetic metals and some other magnets set the film's thinning and inner displacements and each slab's far face, which DFT holds as they are. r²SCAN+rVV10 in our DFT code (PAW, 480 eV, dipole correction) relaxed up to 6 Å on each side of the interface, and the same atoms of each slab alone, for up to three pairs of endings. The values are those of the pair with the highest work of separation less the cost of its two cuts, which is the potential's less what the bare slabs gain in DFT. Band edges are those of the unstrained bulk crystals in HSE06, plus any spin–orbit shift from r²SCAN in VASP, lined up by the atoms' potentials in each slab's middle, and followed to the interface along any field there.", "check_against_measurements": {"summary": "The valence offsets were compared with published measurements on 103 pairs, whatever face was measured, and the conduction offsets on 40, many of them derived from measured gaps. They were 0.91 and 0.93 eV off (root mean square). Half of the valence offsets were within 0.38 eV, but 19 missed by over 1 eV, and the worst by 3.9 eV. Sorted afterwards, those with a face that is said to be made neutral by a partly filled plane, or with a warning of a field, did no better than predicting no change, and those with a gap of over 6 eV were about 1.2 eV off. The work and the dipole are unchecked. About a fifth of the library was added after this comparison: most of its magnets, ordered alloys and semimetals, every crystal of over 24 atoms, and those with Pr, Nd or a noble gas.", "properties": {"valence offset": {"bar": "missed, with a mean error in a change of 0.92 eV, against a bar of 0.35 and 1.76 for predicting no change", "least_change_taken_as_resolved": "0.95 eV"}, "conduction offset": {"bar": "missed, with a mean error in a change of 0.70 eV, against a bar of 0.35 and 1.42 for predicting no change", "least_change_taken_as_resolved": "0.95 eV"}}}, "warnings": ["Nothing tests how far the two crystals would react in time, or whether this interface could be grown. Other faces, endings or oxygen contents can give very different values."], "caution": "Some of these results are doubtful; see the notes after them.", "substrate": {"formula": "Sr2Ge", "space_group": "Pnma", "lattice_lengths_A": [8.11, 5.14, 9.569], "face": "(001)", "cells_in_the_ending": 1, "outer_planes_before_relaxing": "Sr, SrGe at 0.8 Å, SrGe at 2.5 Å", "on_the_relaxed_bare_face": "each element's outermost atom lies at a depth of 0.0 Å for Sr and 0.8 Å for Ge", "hse06_gap_eV": 0.78, "r2scan_rvv10_gap_without_spin_orbit_coupling_eV": 0.64, "spin_orbit_coupling_included": true, "bare_ionisation_energy_eV": 2.68, "bare_electron_affinity_eV": 1.89}, "film": {"formula": "SnO", "space_group": "P4/nmm", "lattice_lengths_A": [3.797, 3.797, 4.771], "face": "(001)", "cells_in_the_ending": 1, "outer_planes_before_relaxing": "Sn, O₂ at 1.2 Å, Sn at 2.3 Å", "on_the_relaxed_bare_face": "each element's outermost atom lies at a depth of 0.0 Å for Sn and 1.2 Å for O", "note": "The lattice lengths are the unstrained crystal's, and the bare levels the strained film's.", "hse06_gap_eV": 0.24, "r2scan_rvv10_gap_without_spin_orbit_coupling_eV": -0.01, "spin_orbit_coupling_included": true, "bare_ionisation_energy_eV": 4.38, "bare_electron_affinity_eV": 4.14}, "fit": "6 cells of SnO(001) on 2 of Sr₂Ge(001), with [110] along [010], in 83.4 Å² and 180 atoms; the film is strained by +0.7% and −4.3% in the plane and +1.5% along its normal", "values": {"valence_offset_eV": -0.42, "conduction_offset_eV": -0.96, "work_of_separation_J_per_m2": 0.5, "shortest_distance_across_A": 3.34, "interface_dipole_eV": 1.29, "alignment": "a broken gap (type III), with the lower conduction edge in SnO and the higher valence edge in Sr₂Ge"}, "standard_errors": {"valence_offset_eV": 0.2, "conduction_offset_eV": 0.2, "interface_dipole_eV": 0.2}, "definitions": {"valence_offset_eV": "The film's valence edge less the substrate's.", "conduction_offset_eV": "The film's conduction edge less the substrate's.", "work_of_separation_J_per_m2": "The energy to part the interface into two relaxed slabs, with the film still strained.", "shortest_distance_across_A": "The shortest distance between an atom of the substrate and one of the film.", "interface_dipole_eV": "How far joining raises the film's levels against the substrate's, from where a common vacuum level puts them.", "standard_errors": "Rough allowances for tied endings, a field in a slab, charge in r²SCAN's bands or a semimetal's gap on the k-mesh. They aren't statistical, and leave out the method's own error."}, "search": ["the learned potential PET-MAD, with D3's dispersion, relaxed 32 placings, and has a work of separation of 0.63 J/m² for this one", "Sr₂Ge ends, before relaxing and in one cell of its face, in Sr, SrGe at 0.8 Å, SrGe at 2.5 Å", "SnO ends, before relaxing and in one cell of its face, in Sn, O₂ at 1.2 Å, Sn at 2.3 Å"], "other_endings": [], "bonding": "shortest distance across 3.34 Å (Sn–Sr, the film's atom first); contacts within 1.17 times their covalent radii and 0.7 Å of both atoms' shortest: Sn–Sr 7.2 per nm² at 3.34–3.65 Å", "structure": {"cell_A": [[5.14, 0.0, 0.0], [0.0, 16.221, 0.0], [0.0, 0.0, 60.48]], "symbols": "Sr Ge Sr Sr Ge Sr Sr Ge Sr Sr Ge Sr Sr Ge Sr Sr Ge Sr Sr Ge Sr Sr Ge Sr Sr Ge Sr Sr Ge Sr Sr Ge Sr Sr Ge Sr Sr Ge Sr Sr Ge Sr Sr Ge Sr Sr Ge Sr Sr Ge Sr Sr Ge Sr Sr Ge Sr Sr Ge Sr Sn O O Sn Sn O O Sn Sn O O Sn Sn O O Sn Sn O O Sn Sn O O Sn Sn O O Sn Sn O O Sn Sn O O Sn Sn O O Sn Sn O O Sn Sn O O Sn Sn O O Sn Sn O O Sn Sn O O Sn Sn O O Sn Sn O O Sn Sn O O Sn Sn O O Sn Sn O O Sn Sn O O Sn Sn O O Sn Sn O O Sn Sn O O Sn Sn O O Sn Sn O O Sn Sn O O Sn Sn O O Sn Sn O O Sn Sn O O Sn", "substrate_atoms": 60, "positions_from_the_learned_potential_A": [[3.86, 3.68, 6.7], [1.28, 2.04, 7.5], [1.28, 7.03, 7.35], [3.85, 1.11, 9.1], [3.85, 6.03, 9.14], [1.28, 3.96, 9.95], [1.29, 7.96, 11.39], [3.86, 2.06, 12.09], [3.86, 5.29, 12.32], [1.29, 2.82, 13.82], [1.29, 6.05, 14.04], [3.86, 0.15, 14.75], [3.86, 4.21, 16.18], [1.29, 2.0, 16.88], [1.29, 6.88, 17.1], [3.86, 1.23, 18.61], [3.86, 6.11, 18.83], [1.29, 3.9, 19.53], [1.29, 7.96, 20.96], [3.86, 2.06, 21.66], [3.86, 5.29, 21.89], [1.29, 2.82, 23.39], [1.29, 6.05, 23.61], [3.86, 0.1, 24.39], [3.87, 4.07, 25.78], [1.29, 2.0, 26.53], [1.28, 6.95, 26.64], [3.89, 1.03, 28.5], [3.85, 6.02, 28.15], [1.33, 4.28, 28.93], [3.86, 11.79, 6.7], [1.28, 10.15, 7.5], [1.28, 15.14, 7.35], [3.85, 9.22, 9.1], [3.85, 14.14, 9.14], [1.28, 12.07, 9.95], [1.29, 16.07, 11.39], [3.86, 10.17, 12.09], [3.86, 13.4, 12.32], [1.29, 10.93, 13.82], [1.29, 14.16, 14.04], [3.86, 8.26, 14.75], [3.86, 12.32, 16.18], [1.29, 10.11, 16.88], [1.29, 14.99, 17.1], [3.86, 9.34, 18.61], [3.86, 14.22, 18.83], [1.29, 12.01, 19.53], [1.29, 16.07, 20.96], [3.86, 10.17, 21.66], [3.86, 13.4, 21.89], [1.29, 10.93, 23.39], [1.29, 14.16, 23.61], [3.86, 8.2, 24.39], [3.85, 12.18, 25.79], [1.28, 10.13, 26.55], [1.29, 15.06, 26.64], [3.83, 9.12, 28.49], [3.85, 14.14, 28.18], [1.25, 12.41, 28.96], [2.84, 5.62, 53.78], [1.56, 6.97, 52.59], [4.13, 6.97, 52.59], [2.84, 8.32, 51.42], [2.85, 5.61, 48.82], [1.56, 6.96, 47.65], [4.13, 6.96, 47.65], [2.84, 8.31, 46.48], [2.85, 5.61, 43.98], [1.56, 6.96, 42.81], [4.13, 6.96, 42.81], [2.84, 8.31, 41.64], [2.85, 5.61, 39.14], [1.56, 6.96, 37.97], [4.13, 6.96, 37.97], [2.84, 8.31, 36.8], [2.94, 5.63, 34.18], [1.66, 6.99, 33.0], [4.23, 6.98, 32.89], [2.89, 8.39, 31.87], [2.84, 11.03, 53.78], [1.56, 12.38, 52.59], [4.13, 12.38, 52.59], [2.84, 13.73, 51.42], [2.85, 11.02, 48.82], [1.56, 12.37, 47.65], [4.13, 12.37, 47.65], [2.84, 13.72, 46.48], [2.85, 11.02, 43.98], [1.56, 12.37, 42.81], [4.13, 12.37, 42.81], [2.84, 13.72, 41.64], [2.85, 11.02, 39.14], [1.56, 12.37, 37.97], [4.13, 12.37, 37.97], [2.84, 13.72, 36.8], [2.82, 11.06, 34.29], [1.45, 12.35, 33.17], [4.03, 12.38, 32.94], [2.71, 13.68, 31.8], [0.27, 8.32, 53.78], [4.13, 9.68, 52.59], [1.56, 9.68, 52.59], [0.27, 11.03, 51.42], [0.28, 8.32, 48.82], [4.13, 9.66, 47.65], [1.56, 9.67, 47.65], [0.27, 11.02, 46.48], [0.28, 8.32, 43.98], [4.13, 9.66, 42.81], [1.56, 9.67, 42.81], [0.27, 11.02, 41.64], [0.28, 8.32, 39.14], [4.13, 9.66, 37.97], [1.56, 9.67, 37.97], [0.27, 11.02, 36.8], [0.32, 8.29, 34.23], [4.16, 9.69, 33.11], [1.59, 9.68, 33.09], [0.26, 11.0, 31.96], [2.84, 0.21, 53.78], [1.56, 1.56, 52.59], [4.13, 1.56, 52.59], [2.84, 2.92, 51.42], [2.85, 0.2, 48.82], [1.56, 1.55, 47.65], [4.13, 1.56, 47.65], [2.84, 2.91, 46.48], [2.85, 0.2, 43.98], [1.56, 1.55, 42.81], [4.13, 1.56, 42.81], [2.84, 2.91, 41.64], [2.85, 0.2, 39.14], [1.56, 1.55, 37.97], [4.13, 1.56, 37.97], [2.84, 2.91, 36.8], [2.78, 0.18, 34.13], [1.52, 1.57, 32.98], [4.09, 1.57, 33.0], [2.84, 2.91, 31.88], [0.27, 13.73, 53.78], [4.13, 15.08, 52.59], [1.56, 15.08, 52.59], [0.27, 0.21, 51.42], [0.28, 13.72, 48.82], [4.13, 15.07, 47.65], [1.56, 15.07, 47.65], [0.27, 0.2, 46.48], [0.28, 13.72, 43.98], [4.13, 15.07, 42.81], [1.56, 15.07, 42.81], [0.27, 0.2, 41.64], [0.28, 13.72, 39.14], [4.13, 15.07, 37.97], [1.56, 15.07, 37.97], [0.27, 0.2, 36.8], [0.15, 13.78, 34.16], [4.0, 15.09, 32.79], [1.42, 15.1, 32.93], [0.22, 0.26, 31.77], [0.27, 2.92, 53.78], [4.13, 4.27, 52.59], [1.56, 4.27, 52.59], [0.27, 5.62, 51.42], [0.28, 2.91, 48.82], [4.13, 4.26, 47.65], [1.56, 4.26, 47.65], [0.27, 5.61, 46.48], [0.28, 2.91, 43.98], [4.13, 4.26, 42.81], [1.56, 4.26, 42.81], [0.27, 5.61, 41.64], [0.28, 2.91, 39.14], [4.13, 4.26, 37.97], [1.56, 4.26, 37.97], [0.27, 5.61, 36.8], [0.28, 2.91, 34.21], [4.19, 4.27, 32.91], [1.63, 4.25, 33.1], [0.39, 5.63, 31.84]], "relaxed_positions_A": [[3.86, 3.68, 6.7], [1.28, 2.04, 7.5], [1.28, 7.03, 7.35], [3.85, 1.11, 9.1], [3.85, 6.03, 9.14], [1.28, 3.96, 9.95], [1.29, 7.96, 11.39], [3.86, 2.06, 12.09], [3.86, 5.29, 12.32], [1.29, 2.82, 13.82], [1.29, 6.05, 14.04], [3.86, 0.15, 14.75], [3.86, 4.21, 16.18], [1.29, 2.0, 16.88], [1.29, 6.88, 17.1], [3.86, 1.23, 18.61], [3.86, 6.11, 18.83], [1.29, 3.9, 19.53], [1.29, 7.96, 20.96], [3.86, 2.06, 21.66], [3.86, 5.29, 21.89], [1.29, 2.82, 23.39], [1.29, 6.05, 23.61], [3.86, 0.13, 24.33], [3.88, 4.11, 25.75], [1.33, 2.01, 26.51], [1.3, 6.98, 26.63], [3.91, 1.07, 28.44], [3.89, 6.01, 28.23], [1.35, 4.25, 28.88], [3.86, 11.79, 6.7], [1.28, 10.15, 7.5], [1.28, 15.14, 7.35], [3.85, 9.22, 9.1], [3.85, 14.14, 9.14], [1.28, 12.07, 9.95], [1.29, 16.07, 11.39], [3.86, 10.17, 12.09], [3.86, 13.4, 12.32], [1.29, 10.93, 13.82], [1.29, 14.16, 14.04], [3.86, 8.26, 14.75], [3.86, 12.32, 16.18], [1.29, 10.11, 16.88], [1.29, 14.99, 17.1], [3.86, 9.34, 18.61], [3.86, 14.22, 18.83], [1.29, 12.01, 19.53], [1.29, 16.07, 20.96], [3.86, 10.17, 21.66], [3.86, 13.4, 21.89], [1.29, 10.93, 23.39], [1.29, 14.16, 23.61], [3.86, 8.23, 24.33], [3.86, 12.22, 25.78], [1.29, 10.14, 26.53], [1.3, 15.09, 26.65], [3.86, 9.15, 28.44], [3.86, 14.13, 28.3], [1.28, 12.37, 28.91], [2.81, 5.61, 53.62], [1.52, 6.96, 52.44], [4.09, 6.96, 52.44], [2.81, 8.31, 51.26], [2.81, 5.6, 48.67], [1.52, 6.95, 47.5], [4.09, 6.95, 47.5], [2.81, 8.3, 46.32], [2.81, 5.6, 43.83], [1.52, 6.95, 42.66], [4.09, 6.95, 42.66], [2.81, 8.3, 41.48], [2.81, 5.6, 38.99], [1.52, 6.95, 37.82], [4.09, 6.95, 37.82], [2.81, 8.3, 36.64], [2.9, 5.63, 34.14], [1.64, 6.97, 32.92], [4.21, 6.97, 32.84], [2.88, 8.35, 31.8], [2.81, 11.01, 53.62], [1.52, 12.37, 52.44], [4.09, 12.37, 52.44], [2.81, 13.72, 51.26], [2.81, 11.01, 48.67], [1.52, 12.35, 47.5], [4.09, 12.36, 47.5], [2.81, 13.71, 46.32], [2.81, 11.01, 43.83], [1.52, 12.35, 42.66], [4.09, 12.36, 42.66], [2.81, 13.71, 41.48], [2.81, 11.01, 38.99], [1.52, 12.35, 37.82], [4.09, 12.36, 37.82], [2.81, 13.71, 36.64], [2.79, 11.04, 34.23], [1.38, 12.28, 33.2], [3.97, 12.39, 32.88], [2.7, 13.69, 31.64], [0.24, 8.31, 53.62], [4.09, 9.66, 52.44], [1.52, 9.66, 52.44], [0.24, 11.01, 51.26], [0.24, 8.3, 48.67], [4.09, 9.65, 47.5], [1.52, 9.65, 47.5], [0.24, 11.01, 46.32], [0.24, 8.3, 43.83], [4.09, 9.65, 42.66], [1.52, 9.65, 42.66], [0.24, 11.01, 41.48], [0.24, 8.3, 38.99], [4.09, 9.65, 37.82], [1.52, 9.65, 37.82], [0.24, 11.01, 36.64], [0.31, 8.28, 34.15], [4.15, 9.68, 33.05], [1.59, 9.64, 33.02], [0.24, 11.01, 31.93], [2.81, 0.2, 53.62], [1.52, 1.55, 52.44], [4.09, 1.55, 52.44], [2.81, 2.9, 51.26], [2.81, 0.19, 48.67], [1.52, 1.54, 47.5], [4.09, 1.54, 47.5], [2.81, 2.89, 46.32], [2.81, 0.19, 43.83], [1.52, 1.54, 42.66], [4.09, 1.54, 42.66], [2.81, 2.89, 41.48], [2.81, 0.19, 38.99], [1.52, 1.54, 37.82], [4.09, 1.54, 37.82], [2.81, 2.89, 36.64], [2.75, 0.14, 34.06], [1.5, 1.54, 32.97], [4.07, 1.56, 32.98], [2.81, 2.92, 31.89], [0.24, 13.72, 53.62], [4.09, 15.07, 52.44], [1.52, 15.07, 52.44], [0.24, 0.2, 51.26], [0.24, 13.71, 48.67], [4.09, 15.06, 47.5], [1.52, 15.06, 47.5], [0.24, 0.19, 46.32], [0.24, 13.71, 43.83], [4.09, 15.06, 42.66], [1.52, 15.06, 42.66], [0.24, 0.19, 41.48], [0.24, 13.71, 38.99], [4.09, 15.06, 37.82], [1.52, 15.06, 37.82], [0.24, 0.19, 36.64], [0.1, 13.76, 34.08], [3.95, 15.09, 32.69], [1.38, 15.08, 32.86], [0.18, 0.25, 31.71], [0.24, 2.9, 53.62], [4.09, 4.26, 52.44], [1.52, 4.26, 52.44], [0.24, 5.61, 51.26], [0.24, 2.9, 48.67], [4.09, 4.24, 47.5], [1.52, 4.25, 47.5], [0.24, 5.6, 46.32], [0.24, 2.9, 43.83], [4.09, 4.24, 42.66], [1.52, 4.25, 42.66], [0.24, 5.6, 41.48], [0.24, 2.9, 38.99], [4.09, 4.24, 37.82], [1.52, 4.25, 37.82], [0.24, 5.6, 36.64], [0.25, 2.88, 34.2], [4.16, 4.27, 32.94], [1.6, 4.21, 33.13], [0.33, 5.59, 31.77]], "largest_force_eV_per_A": 0.065}, "notes_on_the_results": {"warnings": ["r²SCAN all but closes SnO's gap, so its edges are less sure.", "In r²SCAN's narrower gaps the two crystals' bands overlap, so charge that passes between them may make the offsets too small."]}, "run_times": ["structure search with the learned potential PET-MAD and D3 (180 atoms): 371 s on 16 vCPUs (AMD EPYC).", "r²SCAN+rVV10 potentials and edges of a bulk crystal in our DFT code, 2 runs (4 to 12 atoms): 7 s each on 16 vCPUs (AMD EPYC, Intel Xeon).", "HSE06 band edges of a bulk crystal in our DFT code, 2 runs (4 to 12 atoms): 8 to 15 s each on 16 vCPUs (AMD EPYC, Intel Xeon).", "r²SCAN+rVV10 relaxation of a slab in our DFT code, 3 runs (60 to 180 atoms): 82 to 1,348 s each on 16 vCPUs (AMD EPYC, Intel Xeon).", "r²SCAN+rVV10 single point of a slab in our DFT code, 3 runs (60 to 180 atoms): 55 to 345 s each on 16 vCPUs (Intel Xeon)."]}